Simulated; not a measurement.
{"formula": "CdAt2", "space_group": "R-3m", "property": "electric field gradients and quadrupole couplings", "method": {"name": "r²SCAN+rVV10", "program": "dft", "known_error": "In our tests on 74 crystals, 83 quadrupole couplings of various elements lay typically 10% from the measured ones, and within 25% four times in five, though small ones can be far off."}, "notes": ["The gradients are for atoms at rest. Vzz is the tensor's principal value of largest size.", "Spin–orbit coupling is left out, which can move the gradients at and beside At. In our tests it moved some heavy elements' by next to nothing, and Bi's in Bi₂Se₃ by over half.", "We haven't compared a gradient at At with measurement, so the known error doesn't cover it.", "The remaining notes are on the crystal's structure and ground state.", "Nearly all the compounds of At from which the hull is built are copies of like elements' compounds, so a missing competing phase is likelier than usual.", "Spin–orbit coupling, left out unless a result names it, is strong in At. In our r²SCAN tests it raised four astatides' formation energies by 0.2 eV per At atom, lowered KAtF₄'s by as much, and narrowed the astatides' gaps by up to 0.9 eV.", "The gap in r²SCAN+rVV10 is typically 20 to 30% too narrow, by our tests.", "With spin–orbit coupling a gap in r²SCAN+rVV10 is usually too narrow, so it needn't be nearer the real one than the gap without."], "structure": {"cell": {"a": 4.351, "c": 21.255}, "sites": [["Cd", "3a", 0, 0, 0], ["At", "6c", 0, 0, 0.2492]], "relaxed_in": "r²SCAN+rVV10", "starting_structure": "a guess, made by putting other elements into another crystal's structure, with its cell estimated from like compounds, by learned potentials and a fit to DFT's volumes"}, "values": {"sites": {"Cd": {"Vzz_1e21_V_per_m2": -0.2, "asymmetry": 0.0}, "At": {"Vzz_1e21_V_per_m2": -7.28, "asymmetry": 0.0, "Vzz_axis": "along c"}}}, "ground_state": {"method": "r²SCAN+rVV10", "program": "dft", "energy_above_hull_meV_per_atom": 0, "magnetic_order": "none"}, "notes_on_the_results": {"notes": ["By Löwdin's projections, At's p orbital along the axis of Vzz holds 1.85 electrons, and the two across it 1.83 each on average. These counts move charge from anions to cations, so they compare only between sites with like neighbours, and to about 0.03 electron. In our tests an imbalance of under 0.2 electron followed the gradient poorly."]}, "run_times": {"this_property": ["r²SCAN+rVV10 single point with electric field gradients (3 atoms, 392 k-points): 17 s on 4 vCPUs (Intel Xeon).", "r²SCAN+rVV10 single point (3 atoms, 392 k-points): 21 s on 4 vCPUs (Intel Xeon).", "Together these used 2.5 vCPU-minutes."]}}